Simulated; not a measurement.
{"material": "Pnma Sb₂Se₃(100) on F-43m ErAuSn(110)", "family": "junctions of semiconductors and insulators", "design": {"substrate": "ErAuSn", "film": "Sb2Se3", "fit": 1}, "method": "One abrupt interface between two stoichiometric slabs in vacuum, at 0 K, with the film strained to the substrate. Each crystal was relaxed beforehand in r²SCAN+rVV10 in VASP. The learned potential PET-MAD ranked its faces and endings, and with D3 chose the arrangement, and but for a ferromagnet set the film's thinning and inner displacements and each slab's far face, which DFT holds as they are. r²SCAN+rVV10 in our DFT code (PAW, 480 eV, dipole correction) relaxed up to 6 Å on each side of the interface, and the same atoms of each slab alone, for up to three pairs of endings. The values are those of the pair with the highest work of separation less what its two cuts cost in the potential. Band edges are those of the unstrained bulk crystals in HSE06, plus any spin–orbit shift from r²SCAN in VASP, lined up by the atoms' potentials in each slab's middle, and followed to the interface along any field there.", "check_against_measurements": {"summary": "The valence offsets were compared with published measurements on 103 pairs, whatever face was measured, and the conduction offsets on 40, many of them derived from measured gaps. They were 0.91 and 0.93 eV off (root mean square). Half of the valence offsets were within 0.38 eV, but 19 missed by over 1 eV, and the worst by 3.9 eV. Sorted afterwards, those with a face that is said to be made neutral by a partly filled plane, or with a warning of a field, did no better than predicting no change, and those with a gap of over 6 eV were about 1.2 eV off. The work and the dipole are unchecked. About a fifth of the library was added after this comparison: most of its magnets, ordered alloys and semimetals, every crystal of over 24 atoms, and those with Pr, Nd or a noble gas.", "properties": {"valence offset": {"bar": "missed, with a mean error in a change of 0.92 eV, against a bar of 0.35 and 1.76 for predicting no change", "least_change_taken_as_resolved": "0.95 eV"}, "conduction offset": {"bar": "missed, with a mean error in a change of 0.70 eV, against a bar of 0.35 and 1.42 for predicting no change", "least_change_taken_as_resolved": "0.95 eV"}}}, "warnings": ["The 4f electrons of Er are held in the core, as for a trivalent atom.", "Nothing tests whether the two crystals would react, or whether this interface could be grown. Other faces, endings or oxygen contents can give very different values."], "caution": "Some of these results are doubtful; see the notes after them.", "substrate": {"formula": "ErAuSn", "space_group": "F-43m", "lattice_lengths_A": [6.618, 6.618, 6.618], "face": "(110)", "cells_in_the_ending": 1, "outer_planes_before_relaxing": "ErAuSn, ErAuSn at 2.3 Å", "hse06_gap_eV": 0.03, "spin_orbit_coupling_included": true, "bare_ionisation_energy_eV": 3.93, "bare_electron_affinity_eV": 3.91}, "film": {"formula": "Sb2Se3", "space_group": "Pnma", "lattice_lengths_A": [11.993, 3.991, 11.636], "face": "(100)", "cells_in_the_ending": 1, "outer_planes_before_relaxing": "Se, SbSe at 0.9 Å, SbSe at 2.0 Å, SbSe at 3.0 Å", "hse06_gap_eV": 1.34, "spin_orbit_coupling_included": true, "bare_ionisation_energy_eV": 5.5, "bare_electron_affinity_eV": 4.16}, "fit": "2 cells of Sb₂Se₃(100) on 3 of ErAuSn(110), with [010] along [1-1-2], in 92.9 Å² and 170 atoms; the film is strained by +1.5% and −1.5% in the plane and +0.3% along its normal", "values": {"valence_offset_eV": -1.09, "conduction_offset_eV": 0.22, "work_of_separation_J_per_m2": 1.41, "shortest_distance_across_A": 2.66, "interface_dipole_eV": 0.48, "alignment": "straddling (type I), with the lower conduction edge in ErAuSn and the higher valence edge in ErAuSn"}, "standard_errors": {}, "definitions": {"valence_offset_eV": "The film's valence edge less the substrate's.", "conduction_offset_eV": "The film's conduction edge less the substrate's.", "work_of_separation_J_per_m2": "The energy to part the interface into two relaxed slabs, with the film still strained.", "shortest_distance_across_A": "The shortest distance between an atom of the substrate and one of the film.", "interface_dipole_eV": "How far joining raises the film's levels against the substrate's, from where a common vacuum level puts them."}, "search": ["the learned potential PET-MAD, with D3's dispersion, relaxed 32 placings, and has a work of separation of 1.30 J/m² for this one", "ErAuSn ends, before relaxing and in one cell of its face, in ErAuSn, ErAuSn at 2.3 Å", "Sb₂Se₃ ends, before relaxing and in one cell of its face, in Se, SbSe at 0.9 Å, SbSe at 2.0 Å, SbSe at 3.0 Å", "the potential has no spin, and was given Y in place of Er"], "other_endings": [], "bonding": "shortest distance across 2.66 Å (Se–Au, the film's atom first); contacts within 1.17 times their covalent radii and 0.7 Å of both atoms' shortest: Se–Au 2.2 per nm² at 2.66–2.69 Å, Se–Sn 2.2 per nm² at 2.67–2.68 Å, Se–Er 7.5 per nm² at 2.74–3.15 Å, Sb–Au 2.2 per nm² at 2.76–2.86 Å, Sb–Sn 1.1 per nm² at 2.84 Å, Sb–Er 1.1 per nm² at 3.08 Å", "structure": {"cell_A": [[4.679, 6.618, 0.0], [-9.359, 6.618, 0.0], [0.0, 0.0, 60.48]], "symbols": "Er Au Sn Er Au Sn Er Au Sn Er Au Sn Er Au Sn Er Au Sn Er Au Sn Er Au Sn Er Au Sn Er Au Sn Er Au Sn Er Au Sn Er Au Sn Er Au Sn Er Au Sn Er Au Sn Er Au Sn Er Au Sn Er Au Sn Er Au Sn Er Au Sn Er Au Sn Er Au Sn Er Au Sn Er Au Sn Er Au Sn Er Au Sn Er Au Sn Er Au Sn Er Au Sn Se Sb Se Se Sb Sb Se Se Sb Se Se Sb Se Se Sb Sb Se Se Sb Se Se Sb Se Se Sb Sb Se Se Sb Se Se Sb Se Se Sb Sb Se Se Sb Se Se Sb Se Se Sb Sb Se Se Sb Se Se Sb Se Se Sb Sb Se Se Sb Se Se Sb Se Se Sb Sb Se Se Sb Se Se Sb Se Se Sb Sb Se Se Sb Se", "substrate_atoms": 90, "positions_from_the_learned_potential_A": [[-2.34, 9.95, 7.1], [-4.68, 8.14, 7.08], [-2.34, 6.57, 6.89], [-4.68, 6.65, 9.43], [-7.02, 4.99, 9.46], [-4.68, 9.95, 9.44], [-2.34, 9.93, 11.83], [-4.68, 8.27, 11.83], [-2.34, 6.62, 11.83], [-4.68, 6.62, 14.17], [-7.02, 4.96, 14.17], [-4.68, 9.93, 14.17], [-2.34, 9.93, 16.51], [-4.68, 8.27, 16.51], [-2.34, 6.62, 16.51], [-4.68, 6.62, 18.85], [-7.02, 4.96, 18.85], [-4.68, 9.93, 18.85], [-2.34, 9.93, 21.19], [-4.68, 8.27, 21.19], [-2.34, 6.62, 21.19], [-4.68, 6.62, 23.53], [-2.34, 11.58, 23.53], [-4.68, 9.93, 23.53], [-2.38, 9.89, 25.88], [-4.66, 8.12, 26.0], [-2.31, 6.6, 25.9], [-4.63, 6.8, 28.71], [-7.04, 4.99, 28.27], [-4.69, 9.96, 28.19], [2.34, 3.33, 7.1], [-0.0, 1.53, 7.08], [-7.02, 6.57, 6.89], [0.0, 0.03, 9.43], [2.34, 4.99, 9.46], [-0.0, 3.33, 9.44], [2.34, 3.31, 11.83], [0.0, 1.65, 11.83], [-7.02, 6.62, 11.83], [0.0, 0.0, 14.17], [2.34, 4.96, 14.17], [0.0, 3.31, 14.17], [2.34, 3.31, 16.51], [0.0, 1.65, 16.51], [-7.02, 6.62, 16.51], [0.0, 0.0, 18.85], [2.34, 4.96, 18.85], [0.0, 3.31, 18.85], [2.34, 3.31, 21.19], [0.0, 1.65, 21.19], [-7.02, 6.62, 21.19], [0.0, 0.0, 23.53], [2.34, 4.96, 23.53], [0.0, 3.31, 23.53], [-6.97, 9.8, 25.75], [0.0, 1.61, 25.9], [-7.02, 6.56, 25.97], [-0.12, 0.11, 28.4], [2.34, 4.86, 27.93], [0.01, 3.51, 28.03], [-2.34, 3.33, 7.1], [-0.0, 8.14, 7.08], [2.34, 6.57, 6.89], [0.0, 6.65, 9.43], [-2.34, 4.99, 9.46], [-4.68, 3.33, 9.44], [-2.34, 3.31, 11.83], [0.0, 8.27, 11.83], [2.34, 6.62, 11.83], [0.0, 6.62, 14.17], [-2.34, 4.96, 14.17], [-4.68, 3.31, 14.17], [-2.34, 3.31, 16.51], [0.0, 8.27, 16.51], [2.34, 6.62, 16.51], [0.0, 6.62, 18.85], [-2.34, 4.96, 18.85], [-4.68, 3.31, 18.85], [-2.34, 3.31, 21.19], [0.0, 8.27, 21.19], [2.34, 6.62, 21.19], [0.0, 6.62, 23.53], [-2.34, 4.96, 23.53], [-4.68, 3.31, 23.53], [-2.35, 3.27, 25.83], [-0.02, 8.23, 26.01], [2.31, 6.65, 25.86], [0.1, 6.84, 28.69], [-2.28, 4.97, 28.11], [-4.67, 3.6, 28.13], [-5.56, 3.96, 53.59], [-0.68, 7.97, 52.73], [-4.51, 10.66, 52.74], [-2.52, 1.81, 51.57], [-7.03, 5.0, 51.49], [2.76, 5.53, 50.61], [-1.48, 8.52, 50.35], [-8.94, 6.35, 49.5], [-3.43, 2.49, 49.25], [1.53, 6.4, 48.43], [-6.65, 4.74, 47.46], [-4.59, 10.72, 46.69], [-0.78, 8.03, 46.47], [-0.31, 0.26, 45.58], [-5.37, 3.83, 45.29], [1.33, 6.52, 44.59], [-3.73, 10.11, 44.31], [-3.27, 2.33, 43.41], [-8.81, 6.26, 43.21], [2.61, 5.61, 42.42], [-5.58, 3.96, 41.44], [-0.62, 7.92, 40.67], [-4.43, 10.6, 40.46], [-2.56, 1.83, 39.56], [-6.87, 4.87, 39.27], [2.81, 5.49, 38.57], [-1.48, 8.53, 38.29], [-8.97, 6.37, 37.4], [-3.43, 2.45, 37.18], [1.53, 6.4, 36.4], [-6.55, 4.95, 35.39], [-4.49, 11.18, 34.57], [-0.72, 8.01, 34.17], [0.13, 0.34, 33.37], [-0.86, 10.51, 33.31], [2.28, 7.18, 32.85], [-3.61, 10.01, 32.21], [0.19, 9.13, 30.53], [-7.81, 5.66, 30.75], [2.39, 6.18, 30.32], [-3.22, 7.27, 53.59], [-3.02, 4.66, 52.73], [-6.85, 7.35, 52.74], [-0.18, 5.12, 51.57], [-4.69, 8.31, 51.49], [0.42, 2.22, 50.61], [-3.82, 5.22, 50.35], [-6.6, 9.66, 49.5], [-1.09, 5.8, 49.25], [-0.81, 3.09, 48.43], [-4.31, 8.05, 47.46], [-6.93, 7.42, 46.69], [-3.12, 4.72, 46.47], [2.03, 3.57, 45.58], [-3.03, 7.14, 45.29], [-1.01, 3.21, 44.59], [-6.07, 6.8, 44.31], [-0.93, 5.64, 43.41], [-6.47, 9.57, 43.21], [0.27, 2.3, 42.42], [-3.24, 7.27, 41.44], [-2.95, 4.61, 40.67], [-6.77, 7.29, 40.46], [-0.22, 5.13, 39.56], [-4.53, 8.18, 39.27], [0.47, 2.18, 38.57], [-3.82, 5.22, 38.29], [-6.63, 9.68, 37.4], [-1.09, 5.76, 37.18], [-0.81, 3.09, 36.4], [-4.24, 8.11, 35.36], [-6.9, 8.26, 35.01], [-2.93, 4.44, 33.9], [2.2, 3.71, 33.58], [-3.03, 7.23, 33.17], [-2.12, 3.18, 31.6], [-5.65, 7.04, 31.45], [-2.25, 6.65, 30.14], [-6.18, 9.63, 30.74], [0.55, 2.15, 30.21]], "relaxed_positions_A": [[-2.34, 9.95, 7.1], [-4.68, 8.14, 7.08], [-2.34, 6.57, 6.89], [-4.68, 6.65, 9.43], [-7.02, 4.99, 9.46], [-4.68, 9.95, 9.44], [-2.34, 9.93, 11.83], [-4.68, 8.27, 11.83], [-2.34, 6.62, 11.83], [-4.68, 6.62, 14.17], [-7.02, 4.96, 14.17], [-4.68, 9.93, 14.17], [-2.34, 9.93, 16.51], [-4.68, 8.27, 16.51], [-2.34, 6.62, 16.51], [-4.68, 6.62, 18.85], [-7.02, 4.96, 18.85], [-4.68, 9.93, 18.85], [-2.34, 9.93, 21.19], [-4.68, 8.27, 21.19], [-2.34, 6.62, 21.19], [-4.68, 6.62, 23.53], [-2.34, 11.58, 23.53], [-4.68, 9.93, 23.53], [-2.33, 9.9, 25.84], [-4.67, 8.2, 25.9], [-2.33, 6.64, 25.86], [-4.76, 6.82, 28.68], [-7.01, 5.04, 28.19], [-4.58, 10.01, 28.0], [2.34, 3.33, 7.1], [-0.0, 1.53, 7.08], [-7.02, 6.57, 6.89], [0.0, 0.03, 9.43], [2.34, 4.99, 9.46], [-0.0, 3.33, 9.44], [2.34, 3.31, 11.83], [0.0, 1.65, 11.83], [-7.02, 6.62, 11.83], [0.0, 0.0, 14.17], [2.34, 4.96, 14.17], [0.0, 3.31, 14.17], [2.34, 3.31, 16.51], [0.0, 1.65, 16.51], [-7.02, 6.62, 16.51], [0.0, 0.0, 18.85], [2.34, 4.96, 18.85], [0.0, 3.31, 18.85], [2.34, 3.31, 21.19], [0.0, 1.65, 21.19], [-7.02, 6.62, 21.19], [0.0, 0.0, 23.53], [2.34, 4.96, 23.53], [0.0, 3.31, 23.53], [-7.0, 9.88, 25.8], [0.0, 1.67, 25.85], [-7.0, 6.61, 25.87], [0.05, 0.15, 28.22], [2.37, 4.92, 28.04], [-0.03, 3.61, 28.0], [-2.34, 3.33, 7.1], [-0.0, 8.14, 7.08], [2.34, 6.57, 6.89], [0.0, 6.65, 9.43], [-2.34, 4.99, 9.46], [-4.68, 3.33, 9.44], [-2.34, 3.31, 11.83], [0.0, 8.27, 11.83], [2.34, 6.62, 11.83], [0.0, 6.62, 14.17], [-2.34, 4.96, 14.17], [-4.68, 3.31, 14.17], [-2.34, 3.31, 16.51], [0.0, 8.27, 16.51], [2.34, 6.62, 16.51], [0.0, 6.62, 18.85], [-2.34, 4.96, 18.85], [-4.68, 3.31, 18.85], [-2.34, 3.31, 21.19], [0.0, 8.27, 21.19], [2.34, 6.62, 21.19], [0.0, 6.62, 23.53], [-2.34, 4.96, 23.53], [-4.68, 3.31, 23.53], [-2.35, 3.28, 25.84], [0.0, 8.25, 25.94], [2.33, 6.63, 25.85], [-0.08, 6.92, 28.55], [-2.37, 4.98, 28.04], [-4.69, 3.6, 28.08], [-5.89, 3.43, 53.41], [-1.01, 7.44, 52.55], [-4.84, 10.14, 52.57], [-2.84, 1.28, 51.4], [-7.36, 4.47, 51.32], [2.43, 5.01, 50.44], [-1.81, 8.0, 50.17], [-9.27, 5.82, 49.32], [-3.76, 1.97, 49.08], [1.2, 5.87, 48.26], [-6.98, 4.22, 47.29], [-4.92, 10.2, 46.51], [-1.11, 7.51, 46.3], [-0.64, -0.27, 45.41], [-5.7, 3.31, 45.11], [1.01, 6.0, 44.41], [-4.06, 9.58, 44.13], [-3.59, 1.81, 43.24], [-9.13, 5.74, 43.03], [2.28, 5.09, 42.24], [-5.91, 3.44, 41.27], [-0.94, 7.4, 40.49], [-4.76, 10.07, 40.29], [-2.89, 1.3, 39.38], [-7.2, 4.35, 39.09], [2.48, 4.97, 38.4], [-1.81, 8.0, 38.11], [-9.29, 5.84, 37.22], [-3.76, 1.92, 37.01], [1.2, 5.87, 36.23], [-6.55, 4.8, 35.5], [-4.67, 11.02, 34.35], [-0.68, 7.9, 34.14], [-0.24, 0.28, 33.32], [-0.91, 10.5, 33.39], [2.04, 7.03, 32.43], [-3.41, 10.02, 32.1], [-0.13, 9.19, 30.53], [-7.85, 5.72, 30.73], [2.45, 7.02, 29.73], [-3.55, 6.74, 53.41], [-3.35, 4.13, 52.55], [-7.18, 6.83, 52.57], [-0.5, 4.59, 51.4], [-5.02, 7.78, 51.32], [0.09, 1.7, 50.44], [-4.15, 4.69, 50.17], [-6.93, 9.13, 49.32], [-1.42, 5.27, 49.08], [-1.14, 2.56, 48.26], [-4.64, 7.53, 47.29], [-7.26, 6.89, 46.51], [-3.45, 4.2, 46.3], [1.7, 3.04, 45.41], [-3.36, 6.62, 45.11], [-1.33, 2.69, 44.41], [-6.4, 6.27, 44.13], [-1.26, 5.12, 43.24], [-6.79, 9.05, 43.03], [-0.06, 1.78, 42.24], [-3.57, 6.75, 41.27], [-3.28, 4.09, 40.49], [-7.1, 6.76, 40.29], [-0.55, 4.61, 39.38], [-4.86, 7.66, 39.09], [0.14, 1.66, 38.4], [-4.15, 4.69, 38.11], [-6.95, 9.15, 37.22], [-1.42, 5.23, 37.01], [-1.14, 2.56, 36.23], [-4.22, 7.98, 35.22], [-6.7, 7.85, 34.41], [-2.67, 4.45, 33.7], [2.29, 3.61, 33.42], [-2.92, 7.1, 33.03], [-2.34, 3.12, 31.38], [-5.72, 6.79, 31.68], [-2.39, 6.73, 30.04], [-6.28, 9.9, 30.28], [0.7, 2.12, 30.11]], "largest_force_eV_per_A": 0.041}, "notes_on_the_results": {"known_limit": "The crystals have begun to react or mix, which the values include, where atoms have lost at least half of their shortest bonds to their own crystal and are bonded to the other: 1 Se of Sb₂Se₃ (from Sb to Au). Where our DFT code holds a lanthanide's 4f shell in the core, it uses pslibrary's PAW files with an added f projector. That projector was set by agreement with VASP, so a repeat in VASP isn't wholly independent.", "warnings": ["r²SCAN all but closes ErAuSn's gap, so its edges are less sure.", "The joined cell has next to no gap in r²SCAN, so the offsets depend on how the states there are filled.", "The interface has rearranged, moving an atom of Se in Sb₂Se₃ by 2.3 Å. The work includes that, and another search could end elsewhere."]}, "run_times": ["structure search with the learned potential PET-MAD and D3 (170 atoms): 243 s on 16 vCPUs (AMD EPYC).", "r²SCAN+rVV10 potentials and edges of a bulk crystal in our DFT code, 2 runs (3 to 20 atoms): 11 to 27 s each on 16 vCPUs (AMD EPYC).", "HSE06 band edges of a bulk crystal in our DFT code (3 atoms): 78 s on 16 vCPUs (Intel Xeon).", "HSE06 band edges of a bulk crystal in our DFT code (20 atoms): 43 s on 16 vCPUs (AMD EPYC).", "r²SCAN+rVV10 relaxation of a slab in our DFT code, 3 runs (80 to 170 atoms): 115 to 1,964 s each on 16 vCPUs (AMD EPYC).", "r²SCAN+rVV10 single point of a slab in our DFT code, 3 runs (80 to 170 atoms): 64 to 536 s each on 16 vCPUs (AMD EPYC)."]}